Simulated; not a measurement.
{"series": "Adsorption of the compounds SiX4 on fluorinated rutile TiO₂(110), with 5.2 terminal F and 5.2 bridging F per nm²", "what_changes": "the ligands", "about": "These values are gathered from the members' own records, and the series may have further members that aren't given here. A pair of members is compared in the methods that have both. The methods disagree on it if two put it in opposite orders, each by more than any stated margin, and it's otherwise too close to tell if one is within that margin. Signs are counted likewise. A percentage is null where the mean size is within the margin. Agreement between methods doesn't show that they're right.", "quantities": [{"quantity": "adsorption energy, in eV", "methods_and_checks": ["Plane-wave PAW DFT, with one adsorbate in a periodic slab's cell. A learned potential proposed the poses, r²SCAN+rVV10 relaxed the best, and the other functionals took its lowest structure, which they relaxed again on metals and left as it was elsewhere, so another form may be lower in them. Each value is for the lowest structure found in which the adsorbate stays whole, counted from the clean slab and the free adsorbate, and is negative for binding. A member that reacted in every start, or in effect in its lowest structure, is missing. Reactions weren't searched for and no barrier was calculated, so a member with no remark on a lower product may be only metastable too. Members can also differ in their cell, as each one's coverage shows, and unlike surfaces in their slab's thickness and in how fully they're ended."], "members": [{"member": "SiH4", "note": "0.9 per nm²; no bond to the surface; counted from a metastable form of the clean slab; the search also met a lower product of a reaction, at -2.32 eV in r²SCAN+rVV10; that product may have a partly filled band, so its energy may depend more than usual on the coverage; its class is unchecked against measurements; its own record has a doubt", "r²SCAN+rVV10": -0.18, "rev-vdW-DF2": -0.15, "RPBE-D3": -0.19, "HSE06-D3": -0.26, "ωB97M-V": -0.2}, {"member": "SiF4", "note": "0.9 per nm²; no bond to the surface; counted from a metastable form of the clean slab; its class is unchecked against measurements", "r²SCAN+rVV10": -0.32, "rev-vdW-DF2": -0.19, "RPBE-D3": -0.21, "HSE06-D3": -0.31, "ωB97M-V": -0.29}, {"member": "SiCl4", "note": "0.9 per nm²; no bond to the surface; counted from a metastable form of the clean slab; its class is unchecked against measurements", "r²SCAN+rVV10": -0.38, "rev-vdW-DF2": -0.3, "RPBE-D3": -0.36, "HSE06-D3": -0.53, "ωB97M-V": -0.4}, {"member": "SiMe4", "note": "0.9 per nm²; no bond to the surface; counted from a metastable form of the clean slab; its class is unchecked against measurements", "r²SCAN+rVV10": -0.36, "rev-vdW-DF2": -0.28, "RPBE-D3": -0.38, "HSE06-D3": -0.46, "ωB97M-V": -0.38}, {"member": "Si(OEt)4", "note": "0.9 per nm²; O bonded to the surface's Ti at 2.19 Å, with 3 Ti–O bonds of the slab opened; counted from a metastable form of the clean slab; its class is unchecked against measurements", "r²SCAN+rVV10": -1.7, "rev-vdW-DF2": -1.54, "RPBE-D3": -1.66, "HSE06-D3": -1.56, "ωB97M-V": -1.79}], "agreement": {"margin": 0.05, "all methods": {"on_each_member's_sign": {"agree": 5, "disagree": 0}, "on_each_pair's_order": {"agree": 7, "disagree": 0, "too_close_to_tell": 3}}, "rev-vdW-DF2 against r²SCAN+rVV10": {"on_each_member's_sign": {"agree": 5, "disagree": 0}, "on_each_pair's_order": {"agree": 7, "disagree": 0, "too_close_to_tell": 3}, "mean_difference": 0.096, "mean_absolute_difference_as_percent_of_the_mean_size": 16.3, "mean_absolute_difference_in_changes_between_members_as_percent_of_their_mean_size": 10.0}, "RPBE-D3 against r²SCAN+rVV10": {"on_each_member's_sign": {"agree": 5, "disagree": 0}, "on_each_pair's_order": {"agree": 7, "disagree": 0, "too_close_to_tell": 3}, "mean_difference": 0.028, "mean_absolute_difference_as_percent_of_the_mean_size": 6.8, "mean_absolute_difference_in_changes_between_members_as_percent_of_their_mean_size": 10.0}, "HSE06-D3 against r²SCAN+rVV10": {"on_each_member's_sign": {"agree": 5, "disagree": 0}, "on_each_pair's_order": {"agree": 7, "disagree": 0, "too_close_to_tell": 3}, "mean_difference": -0.036, "mean_absolute_difference_as_percent_of_the_mean_size": 16.3, "mean_absolute_difference_in_changes_between_members_as_percent_of_their_mean_size": 22.3}, "ωB97M-V against r²SCAN+rVV10": {"on_each_member's_sign": {"agree": 5, "disagree": 0}, "on_each_pair's_order": {"agree": 8, "disagree": 0, "too_close_to_tell": 2}, "mean_difference": -0.024, "mean_absolute_difference_as_percent_of_the_mean_size": 6.1, "mean_absolute_difference_in_changes_between_members_as_percent_of_their_mean_size": 7.7}}}]}